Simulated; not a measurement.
{"formula": "La2AlSi", "space_group": "Pmc2_1", "property": "Bader charges", "method": {"name": "r²SCAN, with Bader's analysis of the density", "program": "our DFT code", "known_error": "In our tests on over 100 crystals, our DFT code's and VASP's mean charges of an element differed by 0.01 e in the median, and by about 0.3 e at most, in perchlorates, where our DFT code's match a calculation with all the electrons."}, "notes": ["Sites are numbered by element in the order of the structure's list, and are given only where an element's atoms differ by 0.05 e or more.", "A Bader charge is not an oxidation state: in a salt it's usually smaller, and in an alloy it also counts how the atoms share the space.", "Our own script averages the atoms' charges, and gives any maximum of the density on a bond between two like atoms of a non-metal or metalloid to those atoms.", "Electrons between the atoms, as in an electride, count as an atom's unless the density has a maximum there.", "The remaining notes are on the crystal's structure and ground state.", "r²SCAN can give a metal moments that are too large, or that the real one lacks, and can choose the wrong order."], "caution": "The crystal's structure or ground state is in some doubt; see the notes after the results.", "values": {"mean_charges_e": {"La": 1.2, "Al": -0.25, "Si": -2.16}, "charges_of_unlike_sites_e": {"La1": 1.24, "La2": 1.17}, "mean_basin_volumes_Å3": {"La": 26.8, "Al": 24.0, "Si": 33.5}}, "structure": {"cell": {"a": 4.171, "b": 6.2, "c": 8.589}, "sites": [["La", "2a", 0, 0.1306, 0], ["La", "2b", 0.5, 0.3556, 0.3572], ["Al", "2a", 0, 0.3645, 0.6502], ["Si", "2b", 0.5, 0.1358, 0.7125]], "relaxed_in": "r²SCAN", "starting_structure": "a guess, made by putting other elements into another crystal's structure, and relaxing or resizing it with learned potentials"}, "ground_state": {"method": "r²SCAN", "program": "our DFT code", "energy_above_hull_meV_per_atom": 6, "magnetic_order": "antiferromagnetic", "kind_of_order_is_decided_in_this_method": false}, "notes_on_the_results": {"notes": ["The remaining notes are on the crystal's structure and ground state.", "The crystal lies 6 meV per atom above another structure of this formula, one built by analogy with a form of Pr₂AlSi, in space group Amm2.", "The magnetic order is undecided, since the lowest states are too close to rank with confidence."]}, "run_times": {"this_property": ["Our DFT code, r²SCAN single point with Bader charges (16 atoms, 200 k-points, spin-polarised): 58 s on 16 vCPUs (AMD EPYC)."]}}